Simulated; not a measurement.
{"material": "P6/mmm YSi₂(11-20) on R-3m CuGaO₂(01-12)", "family": "metals on semiconductors and insulators", "design": {"substrate": "CuGaO2", "film": "YSi2 P6/mmm", "fit": 1}, "method": "One abrupt interface between two stoichiometric slabs in vacuum, at 0 K, with the film strained to the substrate. Indices are on the axes of each space group's standard setting. Each crystal was relaxed beforehand in r²SCAN+rVV10 in VASP. The learned potential PET-MAD ranked its faces and endings, and with D3 chose the arrangement, and but for magnetic metals and some other magnets set the film's thinning and inner displacements and each slab's far face, which DFT holds as they are. r²SCAN+rVV10 in our DFT code (PAW, 480 eV, dipole correction) relaxed up to 6 Å on each side of the interface, and the same atoms of each slab alone, for up to three pairs of endings. The values are those of the pair with the highest work of separation less the cost of its two cuts, which is the potential's. Band edges are those of the unstrained bulk crystals in HSE06, plus any spin–orbit shift from r²SCAN in VASP, lined up by the atoms' potentials in each slab's middle, and followed to the interface along any field there.", "check_against_measurements": {"summary": "The barriers were compared with published measurements on 249 pairs, whatever face was measured and with a pair's two barriers related by its measured gap, and were 0.45 eV off for electrons and 0.53 for holes (root mean square), with the largest misses on wide gaps. Their differences between two substrates under one metal beat predicting none, though for electrons only narrowly without the gaps of over 5 eV, but those between two metals on one substrate didn't: they were 0.44 eV off against 0.38, though 70% of those measured at 0.2 eV or more had the right sign. The works were compared with those of 62 pairs, mostly from liquid drops on ceramics or glass and then raised by 28% (the median by which the solid metals' calculated surface energies exceed their liquids' measured surface tensions), and were 0.76 J/m² too high on average, most of all on nitrides, SiC and diamond, and their differences were worse than predicting none (1.04 against 0.54 J/m²). The dipole is unchecked. Where two metals' barriers were calculated to differ by 0.65 eV or more, the measured difference was typically a third of that, so a ranking of metals is the calculation's, and may not hold in real contacts. The 25 electron barriers that were calculated at 0.6 eV or less, with 1.5 eV or more for holes, were 0.5 eV too low on average. About a fifth of the library was added after this comparison: most of its magnets, ordered alloys and semimetals, every crystal of over 24 atoms, and those with Pr, Nd or a noble gas. Eleven electron barriers with those metals, seven of them Cr's, were then 0.77 eV off, or 0.43 without Cr on BN, which was 2.2 eV too low. Three more were stopped unfinished.", "properties": {"electron barrier": {"bar": "missed, with an error in a change of substrate of 0.63 eV, against a bar of 0.40 and 1.31 for predicting no change", "least_change_taken_as_resolved": "0.65 eV"}, "hole barrier": {"bar": "missed, with an error in a change of substrate of 0.80 eV, against a bar of 0.40 and 1.71 for predicting no change", "least_change_taken_as_resolved": "0.8 eV"}}, "failed": {"a barrier's change between two metals on one substrate": "an error of 0.44 eV, against a bar of 0.40 and 0.38 for predicting no change", "work of separation": "an error in a change of 1.04 J/m², against a bar of 0.45 and 0.54 for predicting no change"}}, "known_limit": "Against measurements of liquid metals on crystals with a gap, this method's works of separation did worse than predicting no change. They are those of ideal, clean faces, and can be many times the measured ones, above all on diamond, SiC and nitrides. Our DFT code often warns that a k-mesh, which is shifted off Γ, lacks the crystal's symmetry. For 107 bulk crystals with that warning, the HSE06 gaps were within 0.1 eV of VASP's. Its effect on the slabs is untested.", "warnings": ["Nothing tests whether the two crystals would react, or whether this interface could be grown. Other faces, endings or oxygen contents can give very different values."], "substrate": {"formula": "CuGaO2", "space_group": "R-3m", "lattice_lengths_A": [2.96, 2.96, 17.18], "face": "(01-12)", "cells_in_the_ending": 1, "outer_planes_before_relaxing": "O, CuGa at 0.5 Å, O at 1.1 Å, O at 2.5 Å", "hse06_gap_eV": 2.44, "r2scan_rvv10_gap_without_spin_orbit_coupling_eV": 1.27, "spin_orbit_coupling_included": true, "bare_ionisation_energy_eV": 5.92, "bare_electron_affinity_eV": 3.48}, "film": {"formula": "YSi2", "space_group": "P6/mmm", "lattice_lengths_A": [4.067, 4.067, 3.975], "face": "(11-20)", "cells_in_the_ending": 1, "outer_planes_before_relaxing": "YSi₂, YSi₂ at 2.0 Å", "note": "The lattice lengths are the unstrained crystal's, and the bare levels the strained film's.", "bare_work_function_eV": 3.89}, "fit": "3 cells of YSi₂(11-20) on 5 of CuGaO₂(01-12), with [1-10-1] along [4-3-11], in 88.4 Å² and 234 atoms; the film is strained by +4.7% and +0.6% in the plane and −2.9% along its normal", "values": {"electron_barrier_eV": 0.54, "hole_barrier_eV": 1.9, "work_of_separation_J_per_m2": 0.86, "shortest_distance_across_A": 1.89, "interface_dipole_eV": -0.12}, "standard_errors": {}, "definitions": {"electron_barrier_eV": "The substrate's conduction edge less the Fermi level.", "hole_barrier_eV": "The Fermi level less the substrate's valence edge.", "work_of_separation_J_per_m2": "The energy to part the interface into two relaxed slabs, with the film still strained.", "shortest_distance_across_A": "The shortest distance between an atom of the substrate and one of the film.", "interface_dipole_eV": "How far joining raises the film's levels against the substrate's, from where a common vacuum level puts them."}, "search": ["the learned potential PET-MAD, with D3's dispersion, relaxed 32 placings, and has a work of separation of 0.95 J/m² for this one", "CuGaO₂ ends, before relaxing and in one cell of its face, in O, CuGa at 0.5 Å, O at 1.1 Å, O at 2.5 Å", "YSi₂ ends, before relaxing and in one cell of its face, in YSi₂, YSi₂ at 2.0 Å"], "other_endings": [], "bonding": "shortest distance across 1.89 Å (Si–O, the film's atom first); contacts within 1.17 times their covalent radii and 0.7 Å of both atoms' shortest: Si–O 2.3 per nm² at 1.89–1.93 Å, Y–O 2.3 per nm² at 2.26–2.32 Å, Si–Cu 2.3 per nm² at 2.30–2.67 Å, Si–Ga 1.1 per nm² at 2.57 Å, Y–Ga 1.1 per nm² at 3.29 Å", "structure": {"cell_A": [[-5.92, 5.976, 0.0], [-8.88, -5.976, 0.0], [0.0, 0.0, 46.08]], "symbols": "O Cu Ga O O Cu Ga O O Cu Ga O O Cu Ga O O Cu Ga O O Cu Ga O O Cu Ga O O Cu Ga O O Cu Ga O O Cu Ga O O Cu Ga O O Cu Ga O O Cu Ga O O Cu Ga O O Cu Ga O O Cu Ga O O Cu Ga O O Cu Ga O O Cu Ga O O Cu Ga O O Cu Ga O O Cu Ga O O Cu Ga O O Cu Ga O O Cu Ga O O Cu Ga O O Cu Ga O O Cu Ga O O Cu Ga O O Cu Ga O O Cu Ga O O Cu Ga O O Cu Ga O O Cu Ga O O Cu Ga O O Cu Ga O O Cu Ga O O Cu Ga O O Cu Ga O O Cu Ga O O Cu Ga O O Cu Ga O O Cu Ga O O Cu Ga O O Cu Ga O Y Si Si Y Si Si Y Si Si Y Si Si Y Si Si Y Si Si Y Si Si Y Si Si Y Si Si Y Si Si Y Si Si Y Si Si Y Si Si Y Si Si Y Si Si Y Si Si Y Si Si Y Si Si", "substrate_atoms": 180, "positions_from_the_learned_potential_A": [[-11.84, 1.85, 6.67], [-11.84, 0.08, 7.24], [-10.36, 2.86, 7.26], [-2.96, -1.75, 7.63], [-10.36, 2.61, 9.18], [-10.36, 0.84, 9.68], [-5.92, -2.13, 9.61], [-4.44, -0.94, 10.15], [-5.92, -2.62, 11.55], [-11.84, 1.58, 12.08], [-4.44, -1.41, 12.08], [-2.96, -0.2, 12.61], [-4.44, -1.89, 14.01], [-10.36, 2.31, 14.54], [-5.92, -0.68, 14.54], [-10.36, 0.54, 15.07], [-5.92, -1.16, 16.46], [-5.92, -2.93, 16.99], [-10.36, 0.06, 16.99], [-8.88, 1.27, 17.52], [-4.44, -0.43, 18.92], [-4.44, -2.2, 19.45], [-11.84, 0.79, 19.45], [-10.36, 2.0, 19.98], [-11.84, 0.31, 21.38], [-5.92, -1.47, 21.91], [-10.36, 1.52, 21.91], [-8.88, 2.73, 22.43], [-10.38, 1.04, 23.83], [-4.45, -0.76, 24.31], [-5.93, -3.68, 24.38], [-4.41, -2.51, 24.89], [-11.85, 1.8, 26.29], [-11.93, 0.0, 26.67], [-4.44, -2.94, 26.87], [-8.76, 4.04, 27.46], [-8.88, 1.85, 6.67], [-8.88, 0.08, 7.24], [-7.4, 2.86, 7.26], [-5.92, 4.23, 7.63], [-7.4, 2.61, 9.18], [-7.4, 0.84, 9.68], [-8.88, 3.85, 9.61], [-1.48, -0.94, 10.15], [-8.88, 3.35, 11.55], [-8.88, 1.58, 12.08], [-7.4, 4.57, 12.08], [-5.92, 5.78, 12.61], [-7.4, 4.09, 14.01], [-7.4, 2.31, 14.54], [-2.96, -0.68, 14.54], [-7.4, 0.54, 15.07], [-2.96, -1.16, 16.46], [-8.88, 3.04, 16.99], [-7.4, 0.06, 16.99], [-5.92, 1.27, 17.52], [-1.48, -0.43, 18.92], [-7.4, 3.78, 19.45], [-8.88, 0.79, 19.45], [-7.4, 2.0, 19.98], [-8.88, 0.31, 21.38], [-2.96, -1.47, 21.91], [-7.4, 1.52, 21.91], [-5.92, 2.73, 22.42], [-7.4, 1.04, 23.83], [-1.41, -0.74, 24.3], [-8.9, 2.26, 24.33], [-7.36, 3.47, 24.84], [-8.86, 1.8, 26.24], [-8.92, -0.0, 26.56], [-7.38, 3.01, 26.7], [-5.84, 4.17, 27.34], [-5.92, 1.85, 6.67], [-5.92, 0.08, 7.24], [-4.44, 2.86, 7.26], [-11.84, -1.75, 7.63], [-4.44, 2.61, 9.18], [-4.44, 0.84, 9.68], [-5.92, 3.85, 9.61], [-13.32, -0.94, 10.15], [-5.92, 3.35, 11.55], [-5.92, 1.58, 12.08], [-13.32, -1.41, 12.08], [-11.84, -0.2, 12.61], [-4.44, 4.09, 14.01], [-4.44, 2.31, 14.54], [-5.92, 5.3, 14.54], [-4.44, 0.54, 15.07], [-5.92, 4.82, 16.46], [-5.92, 3.04, 16.99], [-4.44, 0.06, 16.99], [-2.96, 1.27, 17.52], [-13.32, -0.43, 18.92], [-4.44, 3.78, 19.45], [-5.92, 0.79, 19.45], [-4.44, 2.0, 19.98], [-5.92, 0.31, 21.38], [-5.92, 4.51, 21.91], [-4.44, 1.52, 21.91], [-2.96, 2.73, 22.45], [-4.43, 1.03, 23.84], [-13.32, -0.72, 24.33], [-5.92, 2.23, 24.3], [-4.44, 3.46, 24.81], [-5.9, 1.81, 26.29], [-5.87, 0.06, 26.97], [-4.43, 3.02, 26.65], [-11.99, -1.74, 27.32], [-2.96, 1.85, 6.67], [-2.96, 0.08, 7.24], [-10.36, -3.11, 7.26], [-8.88, -1.75, 7.63], [-10.36, -3.36, 9.18], [-1.48, 0.84, 9.68], [-11.84, -2.13, 9.61], [-10.36, -0.94, 10.15], [-11.84, -2.62, 11.55], [-2.96, 1.58, 12.08], [-10.36, -1.41, 12.08], [-8.88, -0.2, 12.61], [-10.36, -1.89, 14.01], [-10.36, -3.67, 14.54], [-11.84, -0.68, 14.54], [-1.48, 0.54, 15.07], [-11.84, -1.16, 16.46], [-11.84, -2.93, 16.99], [-1.48, 0.06, 16.99], [-8.88, -4.71, 17.52], [-10.36, -0.43, 18.92], [-10.36, -2.2, 19.45], [-2.96, 0.79, 19.45], [-10.36, -3.97, 19.98], [-2.96, 0.31, 21.38], [-11.84, -1.47, 21.91], [-10.36, -4.45, 21.91], [-8.89, -3.24, 22.45], [-1.46, 1.05, 23.85], [-10.38, -0.74, 24.38], [-2.94, 2.21, 24.36], [-10.4, -2.52, 24.95], [-3.0, 1.75, 26.35], [-3.23, 0.14, 27.53], [-10.38, -2.97, 26.91], [-8.96, -1.67, 27.34], [-8.88, -4.12, 6.67], [-8.88, -5.89, 7.24], [-7.4, -3.11, 7.26], [-5.92, -1.75, 7.63], [-7.4, -3.36, 9.18], [-13.32, 0.84, 9.68], [-8.88, -2.13, 9.61], [-7.4, -0.94, 10.15], [-8.88, -2.62, 11.55], [-8.88, -4.4, 12.08], [-7.4, -1.41, 12.08], [-5.92, -0.2, 12.61], [-7.4, -1.89, 14.01], [-7.4, -3.67, 14.54], [-8.88, -0.68, 14.54], [-13.32, 0.54, 15.07], [-8.88, -1.16, 16.46], [-8.88, -2.93, 16.99], [-13.32, 0.06, 16.99], [-11.84, 1.27, 17.52], [-7.4, -0.43, 18.92], [-7.4, -2.2, 19.45], [-8.88, -5.19, 19.45], [-7.4, -3.97, 19.98], [-8.88, -5.67, 21.38], [-8.88, -1.47, 21.91], [-7.4, -4.45, 21.91], [-5.92, -3.24, 22.45], [-7.41, -4.91, 23.85], [-7.44, -0.74, 24.34], [-8.88, -3.69, 24.39], [-7.44, -2.49, 24.92], [-8.89, -4.17, 26.36], [-14.71, -0.0, 26.72], [-7.39, -2.87, 26.93], [-5.87, -1.76, 27.18], [-4.87, 2.35, 39.12], [-3.12, -0.3, 39.41], [-7.61, 1.01, 39.4], [-1.42, 1.35, 37.41], [-6.53, 0.67, 37.35], [-4.19, 0.03, 37.34], [-4.87, 2.35, 35.36], [-3.04, -0.35, 35.36], [-7.69, 1.05, 35.37], [-1.4, 1.35, 33.43], [-6.52, 0.71, 33.38], [-4.26, 0.1, 33.42], [-4.91, 2.47, 31.32], [-3.11, -0.21, 31.45], [-7.67, 1.04, 31.38], [-1.39, 1.29, 29.67], [-6.67, 0.93, 29.27], [-4.39, 0.15, 29.47], [-5.86, -1.64, 39.12], [-10.03, 1.69, 39.41], [-8.6, -2.97, 39.4], [-8.33, 3.34, 37.41], [-7.52, -3.31, 37.35], [-11.1, 2.03, 37.34], [-5.86, -1.64, 35.36], [-9.95, 1.64, 35.36], [-8.67, -2.93, 35.37], [-8.33, 3.37, 33.41], [-7.46, -3.36, 33.4], [-11.13, 2.0, 33.37], [-5.87, -1.62, 31.42], [-9.96, 1.6, 31.4], [-8.58, -3.04, 31.38], [-8.48, 3.53, 29.65], [-7.35, -3.52, 29.44], [-10.97, 1.84, 29.32], [-12.77, 0.36, 39.12], [-11.01, -2.29, 39.41], [-6.63, 5.0, 39.4], [-9.31, -0.64, 37.41], [-5.55, 4.66, 37.35], [-12.08, -1.96, 37.34], [-12.77, 0.35, 35.36], [-10.93, -2.34, 35.36], [-6.7, 5.04, 35.37], [-9.29, -0.69, 33.38], [-5.5, 4.65, 33.43], [-12.1, -1.97, 33.4], [-12.69, 0.14, 31.25], [-10.93, -2.37, 31.43], [-6.63, 5.01, 31.44], [-9.2, -0.84, 29.48], [-5.75, 4.64, 29.19], [-11.88, -2.09, 29.19]], "relaxed_positions_A": [[-11.84, 1.85, 6.67], [-11.84, 0.08, 7.24], [-10.36, 2.86, 7.26], [-2.96, -1.75, 7.63], [-10.36, 2.61, 9.18], [-10.36, 0.84, 9.68], [-5.92, -2.13, 9.61], [-4.44, -0.94, 10.15], [-5.92, -2.62, 11.55], [-11.84, 1.58, 12.08], [-4.44, -1.41, 12.08], [-2.96, -0.2, 12.61], [-4.44, -1.89, 14.01], [-10.36, 2.31, 14.54], [-5.92, -0.68, 14.54], [-10.36, 0.54, 15.07], [-5.92, -1.16, 16.46], [-5.92, -2.93, 16.99], [-10.36, 0.06, 16.99], [-8.88, 1.27, 17.52], [-4.44, -0.43, 18.92], [-4.44, -2.2, 19.45], [-11.84, 0.79, 19.45], [-10.36, 2.0, 19.98], [-11.84, 0.31, 21.38], [-5.92, -1.47, 21.91], [-10.36, 1.52, 21.91], [-8.88, 2.74, 22.42], [-10.38, 1.05, 23.82], [-4.46, -0.74, 24.33], [-5.94, -3.68, 24.39], [-4.42, -2.5, 24.87], [-11.85, 1.8, 26.28], [-11.93, 0.03, 26.72], [-4.45, -2.95, 26.86], [-8.76, 4.0, 27.43], [-8.88, 1.85, 6.67], [-8.88, 0.08, 7.24], [-7.4, 2.86, 7.26], [-5.92, 4.23, 7.63], [-7.4, 2.61, 9.18], [-7.4, 0.84, 9.68], [-8.88, 3.85, 9.61], [-1.48, -0.94, 10.15], [-8.88, 3.35, 11.55], [-8.88, 1.58, 12.08], [-7.4, 4.57, 12.08], [-5.92, 5.78, 12.61], [-7.4, 4.09, 14.01], [-7.4, 2.31, 14.54], [-2.96, -0.68, 14.54], [-7.4, 0.54, 15.07], [-2.96, -1.16, 16.46], [-8.88, 3.04, 16.99], [-7.4, 0.06, 16.99], [-5.92, 1.27, 17.52], [-1.48, -0.43, 18.92], [-7.4, 3.78, 19.45], [-8.88, 0.79, 19.45], [-7.4, 2.0, 19.98], [-8.88, 0.31, 21.38], [-2.96, -1.47, 21.91], [-7.4, 1.52, 21.91], [-5.92, 2.73, 22.41], [-7.4, 1.05, 23.82], [-1.42, -0.73, 24.31], [-8.91, 2.27, 24.32], [-7.37, 3.48, 24.83], [-8.87, 1.78, 26.21], [-8.9, -0.01, 26.54], [-7.37, 2.99, 26.69], [-5.85, 4.15, 27.35], [-5.92, 1.85, 6.67], [-5.92, 0.08, 7.24], [-4.44, 2.86, 7.26], [-11.84, -1.75, 7.63], [-4.44, 2.61, 9.18], [-4.44, 0.84, 9.68], [-5.92, 3.85, 9.61], [-13.32, -0.94, 10.15], [-5.92, 3.35, 11.55], [-5.92, 1.58, 12.08], [-13.32, -1.41, 12.08], [-11.84, -0.2, 12.61], [-4.44, 4.09, 14.01], [-4.44, 2.31, 14.54], [-5.92, 5.3, 14.54], [-4.44, 0.54, 15.07], [-5.92, 4.82, 16.46], [-5.92, 3.04, 16.99], [-4.44, 0.06, 16.99], [-2.96, 1.27, 17.52], [-13.32, -0.43, 18.92], [-4.44, 3.78, 19.45], [-5.92, 0.79, 19.45], [-4.44, 2.0, 19.98], [-5.92, 0.31, 21.38], [-5.92, 4.51, 21.91], [-4.44, 1.52, 21.91], [-2.96, 2.73, 22.44], [-4.43, 1.03, 23.83], [-13.32, -0.71, 24.33], [-5.92, 2.24, 24.3], [-4.44, 3.47, 24.81], [-5.9, 1.8, 26.26], [-5.89, 0.02, 26.85], [-4.43, 3.01, 26.68], [-11.97, -1.72, 27.33], [-2.96, 1.85, 6.67], [-2.96, 0.08, 7.24], [-10.36, -3.11, 7.26], [-8.88, -1.75, 7.63], [-10.36, -3.36, 9.18], [-1.48, 0.84, 9.68], [-11.84, -2.13, 9.61], [-10.36, -0.94, 10.15], [-11.84, -2.62, 11.55], [-2.96, 1.58, 12.08], [-10.36, -1.41, 12.08], [-8.88, -0.2, 12.61], [-10.36, -1.89, 14.01], [-10.36, -3.67, 14.54], [-11.84, -0.68, 14.54], [-1.48, 0.54, 15.07], [-11.84, -1.16, 16.46], [-11.84, -2.93, 16.99], [-1.48, 0.06, 16.99], [-8.88, -4.71, 17.52], [-10.36, -0.43, 18.92], [-10.36, -2.2, 19.45], [-2.96, 0.79, 19.45], [-10.36, -3.97, 19.98], [-2.96, 0.31, 21.38], [-11.84, -1.47, 21.91], [-10.36, -4.45, 21.91], [-8.89, -3.24, 22.44], [-1.46, 1.05, 23.85], [-10.39, -0.73, 24.35], [-2.94, 2.22, 24.37], [-10.4, -2.5, 24.92], [-2.99, 1.78, 26.35], [-3.17, 0.09, 27.45], [-10.38, -2.91, 26.87], [-8.96, -1.65, 27.32], [-8.88, -4.12, 6.67], [-8.88, -5.89, 7.24], [-7.4, -3.11, 7.26], [-5.92, -1.75, 7.63], [-7.4, -3.36, 9.18], [-13.32, 0.84, 9.68], [-8.88, -2.13, 9.61], [-7.4, -0.94, 10.15], [-8.88, -2.62, 11.55], [-8.88, -4.4, 12.08], [-7.4, -1.41, 12.08], [-5.92, -0.2, 12.61], [-7.4, -1.89, 14.01], [-7.4, -3.67, 14.54], [-8.88, -0.68, 14.54], [-13.32, 0.54, 15.07], [-8.88, -1.16, 16.46], [-8.88, -2.93, 16.99], [-13.32, 0.06, 16.99], [-11.84, 1.27, 17.52], [-7.4, -0.43, 18.92], [-7.4, -2.2, 19.45], [-8.88, -5.19, 19.45], [-7.4, -3.97, 19.98], [-8.88, -5.67, 21.38], [-8.88, -1.47, 21.91], [-7.4, -4.45, 21.91], [-5.93, -3.24, 22.44], [-7.41, -4.91, 23.84], [-7.42, -0.73, 24.35], [-8.88, -3.69, 24.4], [-7.44, -2.49, 24.91], [-8.9, -4.15, 26.36], [-14.75, 0.02, 26.81], [-7.4, -2.87, 26.95], [-5.87, -1.76, 27.16], [-4.84, 2.36, 39.09], [-3.09, -0.29, 39.37], [-7.58, 1.02, 39.37], [-1.39, 1.36, 37.38], [-6.5, 0.68, 37.31], [-4.15, 0.04, 37.31], [-4.84, 2.35, 35.33], [-3.01, -0.34, 35.33], [-7.65, 1.06, 35.33], [-1.37, 1.36, 33.42], [-6.5, 0.69, 33.36], [-4.22, 0.08, 33.39], [-4.89, 2.43, 31.36], [-3.06, -0.24, 31.43], [-7.64, 1.04, 31.37], [-1.37, 1.3, 29.64], [-6.63, 0.88, 29.26], [-4.3, 0.18, 29.46], [-5.83, -1.63, 39.09], [-9.99, 1.7, 39.37], [-8.57, -2.97, 39.37], [-8.29, 3.35, 37.38], [-7.49, -3.3, 37.31], [-11.06, 2.03, 37.31], [-5.83, -1.63, 35.33], [-9.91, 1.65, 35.33], [-8.64, -2.92, 35.33], [-8.29, 3.36, 33.41], [-7.46, -3.34, 33.36], [-11.1, 2.04, 33.37], [-5.82, -1.63, 31.39], [-9.91, 1.65, 31.41], [-8.59, -2.96, 31.35], [-8.44, 3.52, 29.62], [-7.36, -3.56, 29.43], [-10.96, 1.84, 29.34], [-12.73, 0.36, 39.09], [-10.98, -2.29, 39.37], [-6.59, 5.0, 39.37], [-9.28, -0.63, 37.38], [-5.51, 4.67, 37.31], [-12.05, -1.95, 37.31], [-12.73, 0.36, 35.33], [-10.9, -2.33, 35.33], [-6.67, 5.05, 35.33], [-9.28, -0.65, 33.37], [-5.48, 4.65, 33.4], [-12.07, -1.96, 33.36], [-12.68, 0.26, 31.35], [-10.92, -2.35, 31.38], [-6.59, 5.01, 31.41], [-9.2, -0.77, 29.45], [-5.65, 4.7, 29.18], [-11.98, -2.02, 29.2]], "largest_force_eV_per_A": 0.041}, "run_times": ["structure search with the learned potential PET-MAD and D3 (234 atoms): 734 s on 16 vCPUs (AMD EPYC).", "r²SCAN+rVV10 potentials and edges of a bulk crystal in our DFT code (4 atoms): 4 s on 16 vCPUs (AMD EPYC).", "HSE06 band edges of a bulk crystal in our DFT code (4 atoms): 13 s on 16 vCPUs (Intel Xeon).", "r²SCAN+rVV10 relaxation of a slab in our DFT code, 3 runs (54 to 234 atoms): 96 to 827 s each on 16 vCPUs (AMD EPYC, Intel Xeon).", "r²SCAN+rVV10 single point of a slab in our DFT code (234 atoms): 292 s on 60 vCPUs (AMD EPYC).", "r²SCAN+rVV10 single point of a slab in our DFT code, 2 runs (54 to 180 atoms): 43 to 498 s each on 16 vCPUs (AMD EPYC, Intel Xeon)."]}